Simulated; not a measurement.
{"series": "Adsorption of GaEt3 on Si(111)", "what_changes": "how the surface is ended", "about": "These values are gathered from the members' own records, and the series may have further members that aren't given here. A pair of members is compared in the methods that have both. The methods disagree on it if two put it in opposite orders, each by more than any stated margin, and it's otherwise too close to tell if one is within that margin. Signs are counted likewise. A percentage is null where the mean size is within the margin. Agreement between methods doesn't show that they're right.", "quantities": [{"quantity": "adsorption energy, in eV", "methods_and_checks": ["Plane-wave PAW DFT, with one adsorbate in a periodic slab's cell. A learned potential proposed the poses, r²SCAN+rVV10 relaxed the best, and the other functionals took its lowest structure, which they relaxed again on metals and left as it was elsewhere, so another form may be lower in them. Each value is for the lowest structure found in which the adsorbate stays whole, counted from the clean slab and the free adsorbate, and is negative for binding. A member that reacted in every start, or in effect in its lowest structure, is missing. Reactions weren't searched for and no barrier was calculated, so a member with no remark on a lower product may be only metastable too. Members can also differ in their cell, as each one's coverage shows, and unlike surfaces in their slab's thickness and in how fully they're ended."], "members": [{"member": "Si(111), with one CH₃ on each top Si atom", "note": "0.9 per nm²; no bond to the surface; its class is unchecked against measurements", "r²SCAN+rVV10": -0.59, "rev-vdW-DF2": -0.53, "RPBE-D3": -0.55, "HSE06-D3": -0.61, "ωB97M-V": -0.66}, {"member": "Si(111), with one Cl on each top Si atom", "note": "0.9 per nm²; no bond to the surface; its class is unchecked against measurements", "r²SCAN+rVV10": -0.53, "rev-vdW-DF2": -0.49, "RPBE-D3": -0.48, "HSE06-D3": -0.58, "ωB97M-V": -0.6}, {"member": "Si(111), with one H on each top Si atom", "note": "0.9 per nm²; no bond to the surface; its class is unchecked against measurements", "r²SCAN+rVV10": -0.53, "rev-vdW-DF2": -0.55, "RPBE-D3": -0.53, "HSE06-D3": -0.71, "ωB97M-V": -0.64}], "agreement": {"margin": 0.05, "all methods": {"on_each_member's_sign": {"agree": 3, "disagree": 0}, "on_each_pair's_order": {"agree": 0, "disagree": 1, "too_close_to_tell": 2}}, "rev-vdW-DF2 against r²SCAN+rVV10": {"on_each_member's_sign": {"agree": 3, "disagree": 0}, "on_each_pair's_order": {"agree": 0, "disagree": 0, "too_close_to_tell": 3}, "mean_difference": 0.0267, "mean_absolute_difference_as_percent_of_the_mean_size": 7.3, "mean_absolute_difference_in_changes_between_members_as_percent_of_their_mean_size": null}, "RPBE-D3 against r²SCAN+rVV10": {"on_each_member's_sign": {"agree": 3, "disagree": 0}, "on_each_pair's_order": {"agree": 1, "disagree": 0, "too_close_to_tell": 2}, "mean_difference": 0.03, "mean_absolute_difference_as_percent_of_the_mean_size": 5.5, "mean_absolute_difference_in_changes_between_members_as_percent_of_their_mean_size": null}, "HSE06-D3 against r²SCAN+rVV10": {"on_each_member's_sign": {"agree": 3, "disagree": 0}, "on_each_pair's_order": {"agree": 0, "disagree": 1, "too_close_to_tell": 2}, "mean_difference": -0.0833, "mean_absolute_difference_as_percent_of_the_mean_size": 15.2, "mean_absolute_difference_in_changes_between_members_as_percent_of_their_mean_size": null}, "ωB97M-V against r²SCAN+rVV10": {"on_each_member's_sign": {"agree": 3, "disagree": 0}, "on_each_pair's_order": {"agree": 1, "disagree": 0, "too_close_to_tell": 2}, "mean_difference": -0.0833, "mean_absolute_difference_as_percent_of_the_mean_size": 15.2, "mean_absolute_difference_in_changes_between_members_as_percent_of_their_mean_size": null}}}]}